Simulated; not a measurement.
{"material": "Ia-3 Y₂O₃(110) on R-3m CaCN₂(01-12)", "family": "junctions of semiconductors and insulators", "design": {"substrate": "CaCN2", "film": "Y2O3", "fit": 1}, "method": "One abrupt interface between two stoichiometric slabs in vacuum, at 0 K, with the film strained to the substrate. Indices are on the axes of each space group's standard setting. Each crystal was relaxed beforehand in r²SCAN+rVV10 in VASP. The learned potential PET-MAD ranked its faces and endings, and with D3 chose the arrangement, and but for magnetic metals and some other magnets set the film's thinning and inner displacements and each slab's far face, which DFT holds as they are. r²SCAN+rVV10 in our DFT code (PAW, 480 eV, dipole correction) relaxed up to 6 Å on each side of the interface, and the same atoms of each slab alone, for up to three pairs of endings. The values are those of the pair with the highest work of separation less the cost of its two cuts, which is the potential's less what the bare slabs gain in DFT. Band edges are those of the unstrained bulk crystals in HSE06, plus any spin–orbit shift from r²SCAN in VASP, lined up by the atoms' potentials in each slab's middle, and followed to the interface along any field there.", "check_against_measurements": {"summary": "The valence offsets were compared with published measurements on 103 pairs, whatever face was measured, and the conduction offsets on 40, many of them derived from measured gaps. They were 0.91 and 0.93 eV off (root mean square). Half of the valence offsets were within 0.38 eV, but 19 missed by over 1 eV, and the worst by 3.9 eV. Sorted afterwards, those with a face that is said to be made neutral by a partly filled plane, or with a warning of a field, did no better than predicting no change, and those with a gap of over 6 eV were about 1.2 eV off. The work and the dipole are unchecked. About a fifth of the library was added after this comparison: most of its magnets, ordered alloys and semimetals, every crystal of over 24 atoms, and those with Pr, Nd or a noble gas.", "properties": {"valence offset": {"bar": "missed, with a mean error in a change of 0.92 eV, against a bar of 0.35 and 1.76 for predicting no change", "least_change_taken_as_resolved": "0.95 eV"}, "conduction offset": {"bar": "missed, with a mean error in a change of 0.70 eV, against a bar of 0.35 and 1.42 for predicting no change", "least_change_taken_as_resolved": "0.95 eV"}}}, "known_limit": "Our DFT code often warns that a k-mesh, which is shifted off Γ, lacks the crystal's symmetry. For 107 bulk crystals with that warning, the HSE06 gaps were within 0.1 eV of VASP's. Its effect on the slabs is untested.", "warnings": ["Only those faces of Y₂O₃ that have small cells were tried, so it may have one of lower energy.", "Nothing tests how far the two crystals would react in time, or whether this interface could be grown. Other faces, endings or oxygen contents can give very different values."], "substrate": {"formula": "CaCN2", "space_group": "R-3m", "lattice_lengths_A": [3.667, 3.667, 14.834], "face": "(01-12)", "cells_in_the_ending": 1, "outer_planes_before_relaxing": "N, CaC at 0.5 Å, N at 1.0 Å, N at 2.9 Å", "on_the_relaxed_bare_face": "each element's outermost atom lies at a depth of 0.0 Å for N, 0.4 Å for C and 0.4 Å for Ca", "hse06_gap_eV": 4.85, "r2scan_rvv10_gap_without_spin_orbit_coupling_eV": 3.92, "spin_orbit_coupling_included": false, "bare_ionisation_energy_eV": 5.4, "bare_electron_affinity_eV": 0.55}, "film": {"formula": "Y2O3", "space_group": "Ia-3", "lattice_lengths_A": [10.585, 10.585, 10.585], "face": "(110)", "cells_in_the_ending": 1, "outer_planes_before_relaxing": "Y₃O₃, YO₃ at 0.4 Å, YO₃ at 1.9 Å, Y₃O₂ at 2.2 Å", "on_the_relaxed_bare_face": "each element's outermost atom lies at a depth of 0.0 Å for O and 0.1 Å for Y", "note": "The lattice lengths are the unstrained crystal's, and the bare levels the strained film's.", "hse06_gap_eV": 5.68, "r2scan_rvv10_gap_without_spin_orbit_coupling_eV": 4.61, "spin_orbit_coupling_included": true, "bare_ionisation_energy_eV": 5.97, "bare_electron_affinity_eV": 0.3}, "fit": "1 cell of Y₂O₃(110) on 4 of CaCN₂(01-12), with [1-1-1] along [4-1-3-1], in 78.9 Å² and 212 atoms; the film is strained by +1.6% and −2.0% in the plane and +0.1% along its normal", "values": {"valence_offset_eV": -1.58, "conduction_offset_eV": -0.75, "work_of_separation_J_per_m2": 1.53, "shortest_distance_across_A": 2.32, "interface_dipole_eV": -1.0, "alignment": "staggered (type II), with the lower conduction edge in Y₂O₃ and the higher valence edge in CaCN₂"}, "standard_errors": {}, "definitions": {"valence_offset_eV": "The film's valence edge less the substrate's.", "conduction_offset_eV": "The film's conduction edge less the substrate's.", "work_of_separation_J_per_m2": "The energy to part the interface into two relaxed slabs, with the film still strained.", "shortest_distance_across_A": "The shortest distance between an atom of the substrate and one of the film.", "interface_dipole_eV": "How far joining raises the film's levels against the substrate's, from where a common vacuum level puts them."}, "search": ["the learned potential PET-MAD, with D3's dispersion, relaxed 32 placings of 2 pairs of endings, and has a work of separation of 1.50 J/m² for this one", "CaCN₂ ends, before relaxing and in one cell of its face, in N, CaC at 0.5 Å, N at 1.0 Å, N at 2.9 Å", "Y₂O₃ ends, before relaxing and in one cell of its face, in Y₃O₃, YO₃ at 0.4 Å, YO₃ at 1.9 Å, Y₃O₂ at 2.2 Å"], "other_endings": ["in the same DFT with Y₂O₃ ending in YO₃, Y₃O₂ at 0.4 Å, O at 0.6 Å, Y₃O₃ at 2.1 Å, which ranks 0.08 J/m² behind: valence offset −1.61 eV, conduction offset −0.78 eV, dipole −0.86 eV and work of separation 1.45 J/m², with a bare ionisation energy of 6.15 eV for Y₂O₃ and O–Ca nearest across (its joined cell's furthest atom, of N, moved 0.54 Å)"], "bonding": "shortest distance across 2.32 Å (O–Ca, the film's atom first); contacts within 1.17 times their covalent radii and 0.7 Å of both atoms' shortest: O–Ca 7.6 per nm² at 2.32–2.56 Å, Y–N 8.9 per nm² at 2.41–2.97 Å, Y–C 5.1 per nm² at 2.53–2.73 Å", "structure": {"cell_A": [[7.334, 5.379, 0.0], [-7.334, 5.379, 0.0], [0.0, 0.0, 50.4]], "symbols": "N Ca C N N Ca C N N Ca C N N Ca C N N Ca C N N Ca C N N Ca C N N Ca C N N Ca C N N Ca C N N Ca C N N Ca C N N Ca C N N Ca C N N Ca C N N Ca C N N Ca C N N Ca C N N Ca C N N Ca C N N Ca C N N Ca C N N Ca C N N Ca C N N Ca C N N Ca C N N Ca C N N Ca C N O Y O O Y Y O O Y O Y O O O Y Y O O O Y O Y O O Y Y O O Y O Y O O O Y Y O O O Y O Y O O Y Y O O Y O Y O O O Y Y O O O Y O Y O O Y Y O O Y O Y O O O Y Y O O O Y O Y O O Y Y O O Y O Y O O O Y Y O O O Y", "substrate_atoms": 112, "positions_from_the_learned_potential_A": [[-1.83, 7.06, 6.55], [3.67, 3.15, 6.99], [-1.83, 5.9, 6.91], [5.5, 4.72, 7.31], [3.67, 2.97, 9.39], [5.5, 4.52, 9.81], [-3.67, 7.21, 9.85], [0.0, 6.07, 10.31], [5.5, 4.2, 12.27], [-3.67, 5.76, 12.76], [-1.83, 8.45, 12.76], [-1.83, 7.32, 13.24], [-3.67, 5.45, 15.19], [-1.83, 7.01, 15.68], [3.67, 4.32, 15.68], [-0.0, 8.57, 16.16], [-1.83, 6.7, 18.11], [3.67, 2.88, 18.6], [-1.83, 5.57, 18.6], [5.5, 4.44, 19.08], [-3.68, 7.95, 21.08], [5.48, 4.15, 21.5], [-3.69, 6.82, 21.57], [0.05, 5.71, 22.08], [-1.9, 9.22, 24.0], [-3.69, 5.32, 24.69], [-1.87, 7.99, 24.12], [-1.83, 6.82, 24.4], [1.84, 1.68, 6.55], [0.0, 3.15, 6.99], [-5.5, 5.9, 6.91], [1.84, 4.72, 7.31], [-0.0, 2.97, 9.39], [1.84, 4.52, 9.81], [0.0, 1.83, 9.85], [-3.67, 6.07, 10.31], [1.83, 4.2, 12.27], [0.0, 0.38, 12.76], [1.83, 3.07, 12.76], [1.83, 1.94, 13.24], [0.0, 0.07, 15.19], [1.83, 1.63, 15.68], [0.0, 4.32, 15.68], [3.67, 3.19, 16.16], [-5.5, 6.7, 18.11], [-0.0, 2.88, 18.6], [-5.5, 5.57, 18.6], [1.83, 4.44, 19.08], [-0.01, 2.58, 21.07], [1.83, 4.19, 21.49], [-0.02, 1.45, 21.54], [-3.7, 5.69, 22.06], [1.82, 3.83, 23.92], [-0.0, 10.62, 24.45], [1.75, 2.64, 24.2], [1.72, 1.51, 24.67], [1.84, 7.06, 6.55], [0.0, 8.53, 6.99], [1.84, 5.9, 6.91], [-5.5, 4.72, 7.31], [-0.0, 8.34, 9.39], [-5.5, 4.52, 9.81], [0.0, 7.21, 9.85], [3.67, 6.07, 10.31], [-5.5, 4.2, 12.27], [-0.0, 5.76, 12.76], [1.83, 8.45, 12.76], [1.83, 7.32, 13.24], [0.0, 5.45, 15.19], [1.83, 7.01, 15.68], [0.0, 9.7, 15.68], [-3.67, 3.19, 16.16], [1.83, 6.7, 18.11], [-0.0, 8.26, 18.6], [1.83, 5.57, 18.6], [-5.5, 4.44, 19.08], [-0.02, 7.95, 21.07], [-5.5, 4.16, 21.47], [0.01, 6.83, 21.58], [3.67, 5.73, 22.08], [1.86, 9.14, 23.84], [0.02, 5.39, 24.8], [1.9, 8.02, 24.3], [1.92, 6.93, 24.88], [-1.83, 1.68, 6.55], [-3.66, 3.15, 6.99], [5.5, 5.9, 6.91], [-1.83, 4.72, 7.31], [-3.67, 2.97, 9.39], [-1.83, 4.52, 9.81], [3.67, 7.21, 9.85], [0.0, 0.7, 10.31], [-1.83, 4.2, 12.27], [3.67, 5.76, 12.76], [-1.83, 3.07, 12.76], [-1.83, 1.94, 13.24], [3.67, 5.45, 15.19], [-1.83, 1.63, 15.68], [-3.67, 4.32, 15.68], [-0.0, 3.19, 16.16], [5.5, 6.7, 18.11], [-3.67, 2.88, 18.6], [5.5, 5.57, 18.6], [-1.83, 4.44, 19.08], [3.7, 7.96, 21.05], [-1.82, 4.2, 21.55], [3.68, 6.84, 21.57], [-0.03, 0.32, 22.01], [-1.78, 3.79, 24.02], [3.66, 5.34, 24.53], [-1.79, 2.61, 24.35], [-1.8, 1.49, 24.86], [1.72, 9.29, 43.85], [3.97, 5.22, 43.66], [-1.76, 9.13, 43.78], [-1.99, 4.46, 43.66], [0.0, 10.56, 43.47], [-0.02, 5.22, 43.46], [1.97, 6.15, 43.62], [1.61, 1.31, 43.26], [-3.99, 5.21, 43.29], [5.5, 6.58, 43.23], [1.64, 7.88, 42.15], [0.23, 3.77, 41.92], [3.55, 4.18, 41.84], [-0.31, 6.62, 41.87], [-1.85, 8.26, 41.74], [-1.86, 2.9, 41.84], [-3.37, 6.64, 41.59], [0.08, 9.51, 41.54], [-3.92, 3.75, 41.59], [2.04, 2.5, 41.49], [5.42, 6.66, 40.2], [0.23, 5.26, 40.08], [1.99, 6.77, 40.13], [-5.68, 6.32, 39.92], [-3.68, 5.23, 39.85], [3.65, 5.25, 39.84], [-1.68, 4.16, 39.8], [-2.03, 9.11, 39.61], [7.08, 5.23, 39.61], [1.86, 3.86, 39.52], [-2.07, 2.56, 38.24], [-3.45, 6.73, 38.16], [-0.11, 6.31, 38.15], [-4.0, 3.85, 38.08], [1.82, 7.58, 37.99], [1.82, 2.22, 37.99], [0.3, 9.22, 37.9], [3.75, 6.31, 37.83], [-0.25, 1.35, 37.81], [-1.62, 7.94, 37.74], [1.75, 3.85, 36.44], [-3.45, 5.23, 36.37], [-1.67, 3.73, 36.36], [5.32, 4.16, 36.2], [-0.01, 5.25, 36.11], [-0.02, 10.62, 36.12], [-5.36, 6.33, 36.03], [1.64, 6.77, 35.87], [3.42, 5.26, 35.86], [-1.79, 6.64, 35.79], [1.59, 2.56, 34.49], [0.21, 9.14, 34.42], [-3.78, 4.19, 34.41], [-0.34, 1.27, 34.33], [-1.85, 2.91, 34.24], [-1.85, 8.27, 34.24], [3.97, 6.65, 34.15], [0.08, 4.19, 34.08], [3.42, 3.77, 34.07], [2.04, 7.94, 33.99], [-1.92, 6.64, 32.69], [-7.12, 5.26, 32.62], [-5.34, 6.77, 32.61], [1.65, 6.33, 32.45], [3.65, 5.25, 32.37], [-3.68, 5.25, 32.37], [5.64, 4.16, 32.29], [-2.02, 3.73, 32.12], [-0.25, 5.24, 32.12], [1.88, 9.23, 32.04], [-2.08, 7.94, 30.73], [3.89, 6.73, 30.66], [-0.13, 0.93, 30.67], [3.33, 3.86, 30.56], [1.81, 2.22, 30.54], [1.82, 7.6, 30.5], [0.31, 3.86, 30.41], [-3.6, 6.32, 30.35], [-0.24, 6.74, 30.32], [-1.61, 2.56, 30.28], [1.73, 9.25, 28.95], [3.88, 5.24, 28.83], [-1.7, 9.11, 28.84], [-1.99, 4.17, 28.74], [-0.03, 10.62, 28.6], [-0.0, 5.3, 28.56], [2.0, 6.36, 28.53], [1.58, 1.44, 28.43], [-3.9, 5.28, 28.36], [5.54, 6.66, 28.29], [1.57, 8.01, 27.03], [0.15, 3.84, 26.78], [3.59, 4.26, 26.79], [-0.3, 6.75, 26.96], [-1.83, 8.27, 26.73], [-1.86, 2.91, 26.89], [-3.46, 6.74, 26.82], [0.04, 9.63, 26.58], [-3.84, 3.78, 26.59], [2.08, 2.68, 26.73]], "relaxed_positions_A": [[-1.83, 7.06, 6.55], [3.67, 3.15, 6.99], [-1.83, 5.9, 6.91], [5.5, 4.72, 7.31], [3.67, 2.97, 9.39], [5.5, 4.52, 9.81], [-3.67, 7.21, 9.85], [0.0, 6.07, 10.31], [5.5, 4.2, 12.27], [-3.67, 5.76, 12.76], [-1.83, 8.45, 12.76], [-1.83, 7.32, 13.24], [-3.67, 5.45, 15.19], [-1.83, 7.01, 15.68], [3.67, 4.32, 15.68], [0.0, 8.57, 16.16], [-1.83, 6.7, 18.11], [3.67, 2.88, 18.6], [-1.83, 5.57, 18.6], [5.5, 4.44, 19.08], [-3.68, 7.95, 21.06], [5.48, 4.15, 21.48], [-3.69, 6.81, 21.55], [0.05, 5.7, 22.05], [-1.9, 9.2, 23.98], [-3.7, 5.32, 24.65], [-1.86, 7.97, 24.06], [-1.82, 6.79, 24.31], [1.84, 1.68, 6.55], [0.0, 3.15, 6.99], [-5.5, 5.9, 6.91], [1.84, 4.72, 7.31], [-0.0, 2.97, 9.39], [1.84, 4.52, 9.81], [0.0, 1.83, 9.85], [-3.67, 6.07, 10.31], [1.83, 4.2, 12.27], [0.0, 0.38, 12.76], [1.83, 3.07, 12.76], [1.83, 1.94, 13.24], [0.0, 0.07, 15.19], [1.83, 1.63, 15.68], [0.0, 4.32, 15.68], [3.67, 3.19, 16.16], [-5.5, 6.7, 18.11], [0.0, 2.88, 18.6], [-5.5, 5.57, 18.6], [1.83, 4.44, 19.08], [-0.0, 2.59, 21.06], [1.83, 4.19, 21.49], [-0.02, 1.44, 21.52], [-3.7, 5.69, 22.03], [1.83, 3.82, 23.92], [-0.01, 10.61, 24.42], [1.75, 2.62, 24.16], [1.7, 1.48, 24.61], [1.84, 7.06, 6.55], [0.0, 8.53, 6.99], [1.84, 5.9, 6.91], [-5.5, 4.72, 7.31], [-0.0, 8.34, 9.39], [-5.5, 4.52, 9.81], [0.0, 7.21, 9.85], [3.67, 6.07, 10.31], [-5.5, 4.2, 12.27], [0.0, 5.76, 12.76], [1.83, 8.45, 12.76], [1.83, 7.32, 13.24], [0.0, 5.45, 15.19], [1.83, 7.01, 15.68], [0.0, 9.7, 15.68], [-3.67, 3.19, 16.16], [1.83, 6.7, 18.11], [0.0, 8.26, 18.6], [1.83, 5.57, 18.6], [-5.5, 4.44, 19.08], [-0.02, 7.95, 21.05], [-5.5, 4.16, 21.46], [0.02, 6.82, 21.55], [3.68, 5.71, 22.04], [1.85, 9.13, 23.82], [0.03, 5.39, 24.77], [1.9, 8.0, 24.26], [1.94, 6.91, 24.83], [-1.83, 1.68, 6.55], [-3.66, 3.15, 6.99], [5.5, 5.9, 6.91], [-1.83, 4.72, 7.31], [-3.67, 2.97, 9.39], [-1.83, 4.52, 9.81], [3.67, 7.21, 9.85], [0.0, 0.7, 10.31], [-1.83, 4.2, 12.27], [3.67, 5.76, 12.76], [-1.83, 3.07, 12.76], [-1.83, 1.94, 13.24], [3.67, 5.45, 15.19], [-1.83, 1.63, 15.68], [-3.67, 4.32, 15.68], [0.0, 3.19, 16.16], [5.5, 6.7, 18.11], [-3.67, 2.88, 18.6], [5.5, 5.57, 18.6], [-1.83, 4.44, 19.08], [3.7, 7.96, 21.05], [-1.82, 4.21, 21.55], [3.69, 6.84, 21.55], [-0.03, 0.3, 21.98], [-1.78, 3.78, 24.02], [3.67, 5.33, 24.5], [-1.79, 2.59, 24.3], [-1.8, 1.46, 24.81], [1.72, 9.31, 43.79], [3.96, 5.24, 43.6], [-1.76, 9.15, 43.72], [-1.99, 4.48, 43.6], [0.0, 10.57, 43.4], [-0.02, 5.24, 43.39], [1.97, 6.16, 43.56], [1.61, 1.33, 43.2], [-3.99, 5.23, 43.23], [5.5, 6.59, 43.17], [1.63, 7.9, 42.09], [0.23, 3.79, 41.86], [3.55, 4.2, 41.78], [-0.31, 6.64, 41.81], [-1.86, 8.28, 41.68], [-1.86, 2.92, 41.78], [-3.37, 6.65, 41.53], [0.08, 9.52, 41.48], [-3.92, 3.77, 41.53], [2.03, 2.52, 41.43], [5.42, 6.68, 40.14], [0.23, 5.27, 40.02], [1.99, 6.79, 40.06], [-5.68, 6.33, 39.86], [-3.68, 5.25, 39.79], [3.65, 5.27, 39.77], [-1.68, 4.17, 39.73], [-2.03, 9.12, 39.54], [7.08, 5.25, 39.54], [1.86, 3.87, 39.45], [-2.08, 2.58, 38.18], [-3.45, 6.75, 38.1], [-0.11, 6.32, 38.09], [-4.0, 3.87, 38.02], [1.82, 7.6, 37.93], [1.82, 2.24, 37.92], [0.3, 9.24, 37.83], [3.75, 6.33, 37.76], [-0.25, 1.37, 37.75], [-1.62, 7.95, 37.68], [1.75, 3.87, 36.38], [-3.45, 5.25, 36.31], [-1.68, 3.75, 36.3], [5.32, 4.18, 36.14], [-0.02, 5.27, 36.05], [-0.02, 10.64, 36.05], [-5.36, 6.35, 35.97], [1.64, 6.78, 35.81], [3.42, 5.28, 35.8], [-1.79, 6.66, 35.73], [1.59, 2.58, 34.43], [0.21, 9.16, 34.35], [-3.78, 4.2, 34.34], [-0.34, 1.29, 34.27], [-1.85, 2.93, 34.18], [-1.85, 8.29, 34.18], [3.97, 6.67, 34.09], [0.08, 4.21, 34.02], [3.41, 3.78, 34.01], [2.04, 7.95, 33.93], [-1.92, 6.66, 32.63], [-7.12, 5.28, 32.56], [-5.34, 6.78, 32.55], [1.65, 6.35, 32.39], [3.65, 5.27, 32.31], [-3.68, 5.27, 32.31], [5.64, 4.18, 32.23], [-2.03, 3.75, 32.06], [-0.25, 5.25, 32.05], [1.88, 9.25, 31.98], [-2.08, 7.96, 30.67], [3.9, 6.75, 30.6], [-0.13, 0.95, 30.61], [3.33, 3.88, 30.5], [1.81, 2.23, 30.47], [1.82, 7.62, 30.44], [0.31, 3.88, 30.35], [-3.6, 6.33, 30.29], [-0.25, 6.76, 30.26], [-1.61, 2.58, 30.22], [1.73, 9.27, 28.89], [3.88, 5.26, 28.78], [-1.7, 9.13, 28.78], [-2.0, 4.2, 28.68], [-0.04, 10.64, 28.55], [-0.0, 5.32, 28.51], [2.0, 6.38, 28.48], [1.59, 1.45, 28.37], [-3.91, 5.3, 28.3], [5.54, 6.68, 28.22], [1.57, 8.03, 26.97], [0.15, 3.86, 26.73], [3.59, 4.27, 26.73], [-0.3, 6.77, 26.9], [-1.83, 8.29, 26.66], [-1.86, 2.95, 26.82], [-3.46, 6.76, 26.74], [0.04, 9.64, 26.53], [-3.84, 3.8, 26.54], [2.08, 2.7, 26.66]], "largest_force_eV_per_A": 0.04}, "run_times": ["structure search with the learned potential PET-MAD and D3 (212 atoms): 503 s on 16 vCPUs (Intel Xeon).", "r²SCAN+rVV10 potentials and edges of a bulk crystal in our DFT code, 2 runs (4 to 40 atoms): 5 to 9 s each on 16 vCPUs (AMD EPYC).", "HSE06 band edges of a bulk crystal in our DFT code (4 atoms): 8 s on 16 vCPUs (Intel Xeon).", "HSE06 band edges of a bulk crystal in our DFT code (40 atoms): 12 s on 60 vCPUs (AMD EPYC).", "r²SCAN+rVV10 relaxation of a slab in our DFT code, 5 runs (100 to 212 atoms): 65 to 393 s each on 16 vCPUs (AMD EPYC).", "r²SCAN+rVV10 single point of a slab in our DFT code, 2 runs (212 atoms): 196 to 279 s each on 60 vCPUs (Intel Xeon).", "r²SCAN+rVV10 single point of a slab in our DFT code, 3 runs (100 to 112 atoms): 113 to 161 s each on 16 vCPUs (AMD EPYC, Intel Xeon)."]}